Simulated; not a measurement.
{"formula": "CuCrTe4", "space_group": "P2/m", "property": "Bader charges", "method": {"name": "r²SCAN+rVV10, with Bader's analysis of the density", "program": "our DFT code", "known_error": "In our tests on over 100 crystals, our DFT code's and VASP's mean charges of an element differed by 0.01 e in the median, and by about 0.3 e at most, in perchlorates, where our DFT code's match a calculation with all the electrons."}, "notes": ["Sites are numbered by element in the order of the structure's list, and are given only where an element's atoms differ by 0.05 e or more.", "A Bader charge is not an oxidation state: in a salt it's usually smaller, and in an alloy it also counts how the atoms share the space.", "Our own script averages the atoms' charges, and gives any maximum of the density on a bond between two like atoms of a non-metal or metalloid to those atoms.", "Electrons between the atoms, as in an electride, count as an atom's unless the density has a maximum there.", "The values leave out spin–orbit coupling.", "The remaining notes are on the crystal's structure and ground state.", "r²SCAN+rVV10 can give a metal moments that are too large, or that the real one lacks, and can choose the wrong order."], "values": {"mean_charges_e": {"Cu": 0.2, "Cr": 0.98, "Te": -0.3}, "charges_of_unlike_sites_e": {"Te1": -0.35, "Te2": -0.24}, "mean_basin_volumes_Å3": {"Cu": 14.4, "Cr": 12.2, "Te": 32.6}}, "structure": {"cell": {"a": 5.566, "b": 3.954, "c": 7.132, "beta": 91.08}, "sites": [["Cu", "1a", 0, 0, 0], ["Cr", "1f", 0, 0.5, 0.5], ["Te", "2m", 0.297, 0, 0.374], ["Te", "2n", 0.2122, 0.5, 0.8454]], "relaxed_in": "r²SCAN+rVV10", "starting_structure": "a guess, made by putting other elements into another crystal's structure, and relaxing or resizing it with learned potentials"}, "ground_state": {"method": "r²SCAN+rVV10", "program": "our DFT code", "energy_above_hull_meV_per_atom": 25, "magnetic_order": "antiferromagnetic"}, "run_times": {"this_property": ["Our DFT code, r²SCAN+rVV10 single point with Bader charges (12 atoms, 320 k-points, spin-polarised): 94 s on 16 vCPUs (AMD EPYC)."]}}